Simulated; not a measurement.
{"material": "Pnma P₂O₅(100) on I-42m Cu₂CdSiTe₄(110)", "family": "junctions of semiconductors and insulators", "design": {"substrate": "Cu2CdSiTe4", "film": "P2O5", "fit": 1}, "method": "One abrupt interface between two stoichiometric slabs in vacuum, at 0 K, with the film strained to the substrate. Indices are on the axes of each space group's standard setting. Each crystal was relaxed beforehand in r²SCAN+rVV10 in VASP. The learned potential PET-MAD ranked its faces and endings, and with D3 chose the arrangement, and but for magnetic metals and some other magnets set the film's thinning and inner displacements and each slab's far face, which DFT holds as they are. r²SCAN+rVV10 in our DFT code (PAW, 480 eV, dipole correction) relaxed up to 6 Å on each side of the interface, and the same atoms of each slab alone, for up to three pairs of endings. The values are those of the pair with the highest work of separation less the cost of its two cuts, which is the potential's less what the bare slabs gain in DFT. Band edges are those of the unstrained bulk crystals in HSE06, plus any spin–orbit shift from r²SCAN in VASP, lined up by the atoms' potentials in each slab's middle, and followed to the interface along any field there.", "check_against_measurements": {"summary": "The valence offsets were compared with published measurements on 103 pairs, whatever face was measured, and the conduction offsets on 40, many of them derived from measured gaps. They were 0.91 and 0.93 eV off (root mean square). Half of the valence offsets were within 0.38 eV, but 19 missed by over 1 eV, and the worst by 3.9 eV. Sorted afterwards, those with a face that is said to be made neutral by a partly filled plane, or with a warning of a field, did no better than predicting no change, and those with a gap of over 6 eV were about 1.2 eV off. The work and the dipole are unchecked. About a fifth of the library was added after this comparison: most of its magnets, ordered alloys and semimetals, every crystal of over 24 atoms, and those with Pr, Nd or a noble gas.", "properties": {"valence offset": {"bar": "missed, with a mean error in a change of 0.92 eV, against a bar of 0.35 and 1.76 for predicting no change", "least_change_taken_as_resolved": "0.95 eV"}, "conduction offset": {"bar": "missed, with a mean error in a change of 0.70 eV, against a bar of 0.35 and 1.42 for predicting no change", "least_change_taken_as_resolved": "0.95 eV"}}}, "known_limit": "Our DFT code often warns that a k-mesh, which is shifted off Γ, lacks the crystal's symmetry. For 107 bulk crystals with that warning, the HSE06 gaps were within 0.1 eV of VASP's. Its effect on the slabs is untested.", "warnings": ["Only those faces of P₂O₅ that have small cells were tried, so it may have one of lower energy.", "Nothing tests how far the two crystals would react in time, or whether this interface could be grown. Other faces, endings or oxygen contents can give very different values."], "caution": "Some of these results are doubtful; see the notes after them.", "substrate": {"formula": "Cu2CdSiTe4", "space_group": "I-42m", "lattice_lengths_A": [6.119, 6.119, 11.788], "face": "(110)", "cells_in_the_ending": 1, "outer_planes_before_relaxing": "CuTe, CdSiTe₂ at 2.2 Å (the cut goes through a plane of Cu₂Te₂, and leaves it partly filled, with CuTe)", "on_the_relaxed_bare_face": "each element's outermost atom lies at a depth of 0.0 Å for Te, 0.8 Å for Cu, 2.1 Å for Si and 2.8 Å for Cd", "hse06_gap_eV": 1.14, "r2scan_rvv10_gap_without_spin_orbit_coupling_eV": 0.75, "spin_orbit_coupling_included": true, "bare_ionisation_energy_eV": 5.28, "bare_electron_affinity_eV": 4.14}, "film": {"formula": "P2O5", "space_group": "Pnma", "lattice_lengths_A": [9.046, 4.888, 7.095], "face": "(100)", "cells_in_the_ending": 1, "outer_planes_before_relaxing": "O, P at 1.4 Å, O₃ at 1.7 Å, PO at 2.6 Å", "on_the_relaxed_bare_face": "each element's outermost atom lies at a depth of 0.0 Å for O and 1.3 Å for P", "note": "The lattice lengths are the unstrained crystal's, and the bare levels the strained film's.", "hse06_gap_eV": 7.61, "r2scan_rvv10_gap_without_spin_orbit_coupling_eV": 6.35, "spin_orbit_coupling_included": false, "bare_ionisation_energy_eV": 10.85, "bare_electron_affinity_eV": 3.24}, "fit": "3 cells of P₂O₅(100) on 2 of Cu₂CdSiTe₄(110), with [011] along [1-10], in 102.0 Å² and 264 atoms; the film is strained by +0.9% and −2.8% in the plane and +0.7% along its normal", "values": {"valence_offset_eV": -6.02, "conduction_offset_eV": 0.45, "work_of_separation_J_per_m2": 0.23, "shortest_distance_across_A": 2.13, "interface_dipole_eV": -0.45, "alignment": "straddling (type I), with the lower conduction edge in Cu₂CdSiTe₄ and the higher valence edge in Cu₂CdSiTe₄"}, "standard_errors": {}, "definitions": {"valence_offset_eV": "The film's valence edge less the substrate's.", "conduction_offset_eV": "The film's conduction edge less the substrate's.", "work_of_separation_J_per_m2": "The energy to part the interface into two relaxed slabs, with the film still strained.", "shortest_distance_across_A": "The shortest distance between an atom of the substrate and one of the film.", "interface_dipole_eV": "How far joining raises the film's levels against the substrate's, from where a common vacuum level puts them."}, "search": ["the learned potential PET-MAD, with D3's dispersion, relaxed 32 placings, and has a work of separation of 0.46 J/m² for this one", "Cu₂CdSiTe₄ ends, before relaxing and in one cell of its face, in CuTe, CdSiTe₂ at 2.2 Å (the cut goes through a plane of Cu₂Te₂, and leaves it partly filled, with CuTe)", "P₂O₅ ends, before relaxing and in one cell of its face, in O, P at 1.4 Å, O₃ at 1.7 Å, PO at 2.6 Å"], "other_endings": [], "bonding": "shortest distance across 2.13 Å (O–Cu, the film's atom first); contacts within 1.17 times their covalent radii and 0.7 Å of both atoms' shortest: O–Cu 2.0 per nm² at 2.13–2.15 Å", "structure": {"cell_A": [[5.121, 6.976, 0.0], [-9.502, 6.976, 0.0], [0.0, 0.0, 60.48]], "symbols": "Cu Te Cd Si Te Te Te Cu Cu Te Cd Si Te Te Te Cu Cu Te Cd Si Te Te Te Cu Cu Te Cd Si Te Te Te Cu Cu Te Cd Si Te Te Te Cu Cu Te Cd Si Te Te Te Cu Cu Te Cd Si Te Te Te Cu Cu Te Cd Si Te Te Te Cu Cu Te Cd Si Te Te Te Cu Cu Te Cd Si Te Te Te Cu Cu Te Cd Si Te Te Te Cu Cu Te Cd Si Te Te Te Cu O P O O O O P P O O O O P O O P O O O O P P O O O O P O O P O O O O P P O O O O P O O P O O O O P P O O O O P O O P O O O O P P O O O O P O O P O O O O P P O O O O P O O P O O O O P P O O O O P O O P O O O O P P O O O O P O O P O O O O P P O O O O P O O P O O O O P P O O O O P O O P O O O O P P O O O O P O O P O O O O P P O O O O P O", "substrate_atoms": 96, "positions_from_the_learned_potential_A": [[-5.2, 7.5, 7.91], [-2.98, 7.97, 7.09], [-6.4, 10.38, 9.91], [-2.2, 6.98, 9.2], [-7.03, 7.69, 9.49], [-4.03, 11.44, 9.03], [-3.38, 7.93, 11.29], [-3.44, 10.53, 11.36], [-5.72, 6.96, 11.57], [1.24, 4.43, 11.71], [-2.19, 6.98, 13.67], [2.56, 3.49, 13.67], [-4.48, 11.12, 13.67], [-6.83, 7.92, 13.67], [1.28, 4.43, 15.65], [-5.85, 6.98, 15.83], [-3.29, 10.46, 15.83], [-3.47, 7.92, 16.01], [2.56, 3.49, 17.99], [-2.19, 6.98, 17.99], [-7.04, 7.64, 17.99], [-4.27, 11.41, 17.99], [-3.47, 7.92, 19.98], [-3.29, 10.46, 20.16], [-5.85, 6.98, 20.16], [1.28, 4.43, 20.33], [-2.19, 6.98, 22.32], [2.56, 3.49, 22.32], [-4.48, 11.12, 22.32], [-6.83, 7.92, 22.32], [1.28, 4.43, 24.31], [-5.85, 6.98, 24.49], [-3.29, 10.46, 24.49], [-3.47, 7.92, 24.66], [2.56, 3.49, 26.65], [-2.19, 6.98, 26.65], [-7.04, 7.64, 26.65], [-4.27, 11.41, 26.65], [-3.48, 7.93, 28.63], [-3.26, 10.49, 28.84], [-5.96, 7.07, 28.95], [1.34, 4.48, 28.93], [-9.02, 6.81, 30.61], [2.53, 3.56, 31.01], [-4.43, 11.08, 31.04], [-6.63, 8.0, 31.25], [1.62, 4.74, 32.95], [-0.79, 4.43, 32.89], [2.11, 7.5, 7.91], [-0.79, 0.99, 7.09], [-4.21, 3.41, 9.91], [5.11, 6.98, 9.2], [0.28, 7.69, 9.49], [-1.84, 4.47, 9.03], [-1.19, 0.95, 11.29], [-1.25, 3.55, 11.36], [1.59, 6.96, 11.57], [-0.95, 11.4, 11.71], [5.12, 6.98, 13.67], [0.37, 10.46, 13.67], [-2.29, 4.15, 13.67], [0.48, 7.92, 13.67], [-0.91, 11.41, 15.65], [1.47, 6.98, 15.83], [-1.1, 3.49, 15.83], [-1.28, 0.94, 16.01], [-4.75, 3.49, 17.99], [5.12, 6.98, 17.99], [0.27, 7.64, 17.99], [-2.08, 4.43, 17.99], [3.84, 7.92, 19.98], [-1.1, 3.49, 20.16], [1.47, 6.98, 20.16], [-6.03, 4.43, 20.33], [5.12, 6.98, 22.32], [0.37, 10.46, 22.32], [-2.29, 4.15, 22.32], [0.48, 7.92, 22.32], [-6.03, 4.43, 24.31], [1.47, 6.98, 24.49], [-1.1, 3.49, 24.49], [3.84, 7.92, 24.66], [-4.75, 3.49, 26.65], [-0.0, 0.0, 26.65], [0.27, 7.64, 26.65], [-2.08, 4.43, 26.65], [3.84, 7.88, 28.65], [-0.98, 3.45, 28.75], [1.32, 7.07, 28.98], [-6.01, 4.48, 28.9], [-1.64, 6.83, 30.46], [-4.78, 3.59, 30.95], [-2.25, 4.13, 30.86], [0.69, 8.04, 31.27], [-5.8, 4.74, 32.85], [-2.79, 10.49, 32.9], [-3.34, 12.24, 53.39], [-2.67, 12.27, 52.12], [-1.44, 11.29, 51.95], [-7.14, 6.69, 51.73], [-4.37, 6.51, 51.65], [-3.52, 11.95, 50.81], [-7.56, 7.92, 50.84], [-3.53, 6.8, 50.52], [-6.15, 8.52, 50.46], [-8.5, 7.66, 49.78], [-4.69, 10.25, 49.53], [-3.97, 7.94, 49.52], [-5.23, 8.81, 49.22], [-6.18, 5.89, 48.89], [-5.76, 8.65, 47.88], [-6.67, 5.77, 47.53], [-2.09, 11.32, 47.15], [-7.93, 6.66, 47.23], [-3.36, 6.89, 47.03], [-5.73, 6.13, 46.34], [-8.31, 7.78, 46.21], [-4.29, 6.63, 45.97], [-3.17, 9.61, 45.84], [-7.38, 8.05, 45.14], [-5.37, 10.15, 44.94], [-4.66, 7.83, 45.03], [-4.12, 9.25, 44.65], [-3.22, 12.15, 44.34], [-3.63, 9.37, 43.29], [-2.73, 12.28, 42.97], [-1.48, 11.39, 42.68], [-7.32, 6.73, 42.6], [-4.6, 6.5, 42.48], [-3.68, 11.91, 41.78], [-7.69, 7.93, 41.65], [-3.66, 6.77, 41.41], [-6.24, 8.42, 41.29], [-8.62, 7.67, 40.59], [-4.76, 10.21, 40.47], [-4.04, 7.89, 40.39], [-5.3, 8.78, 40.1], [-6.22, 5.9, 39.8], [-5.79, 8.65, 38.73], [-6.76, 5.74, 38.47], [-2.17, 11.27, 38.13], [-8.03, 6.6, 38.15], [-3.46, 6.93, 37.86], [-5.84, 6.06, 37.21], [-8.43, 7.74, 37.15], [-4.44, 6.63, 36.85], [-3.32, 9.56, 36.82], [-7.57, 8.0, 36.02], [-5.42, 10.24, 35.68], [-4.83, 7.83, 35.88], [-4.21, 9.24, 35.58], [-3.57, 9.28, 34.27], [-1.88, 7.59, 53.39], [-1.21, 7.62, 52.12], [0.02, 6.64, 51.95], [-0.55, 9.02, 51.73], [2.21, 8.84, 51.65], [-2.06, 7.3, 50.81], [-0.98, 10.25, 50.84], [-2.06, 2.15, 50.52], [-4.69, 3.86, 50.46], [-1.92, 9.98, 49.78], [-3.23, 5.6, 49.53], [-2.51, 3.29, 49.52], [-3.77, 4.16, 49.22], [0.41, 8.22, 48.89], [-4.3, 4.0, 47.88], [-0.09, 8.09, 47.53], [-0.63, 6.67, 47.15], [-1.34, 8.98, 47.23], [-1.9, 2.24, 47.03], [0.85, 8.45, 46.34], [-1.73, 10.11, 46.21], [2.29, 8.95, 45.97], [-1.71, 4.96, 45.84], [-0.8, 10.37, 45.14], [-3.91, 5.5, 44.94], [-3.2, 3.18, 45.03], [-2.66, 4.6, 44.65], [-1.76, 7.5, 44.34], [-2.17, 4.72, 43.29], [-1.27, 7.63, 42.97], [-0.02, 6.74, 42.68], [-0.74, 9.05, 42.6], [1.98, 8.83, 42.48], [-2.22, 7.26, 41.78], [-1.1, 10.26, 41.65], [-2.2, 2.11, 41.41], [-4.78, 3.77, 41.29], [-2.04, 9.99, 40.59], [-3.3, 5.56, 40.47], [-2.58, 3.24, 40.39], [-3.84, 4.13, 40.1], [0.4, 8.25, 39.76], [-4.33, 4.01, 38.73], [-0.14, 8.06, 38.43], [-0.7, 6.62, 38.12], [-1.41, 8.93, 38.12], [-1.99, 2.23, 37.82], [0.76, 8.34, 37.15], [-1.85, 10.08, 37.15], [2.17, 8.92, 36.79], [-1.89, 4.9, 36.88], [-1.03, 10.37, 35.99], [-3.99, 5.56, 35.75], [-3.36, 3.18, 35.87], [-2.76, 4.6, 35.62], [-2.1, 4.73, 34.33], [-0.41, 2.93, 53.39], [0.25, 2.97, 52.12], [-8.02, 8.96, 51.95], [0.91, 4.37, 51.73], [-5.83, 11.16, 51.65], [-0.6, 2.65, 50.81], [0.48, 5.6, 50.84], [-4.99, 11.45, 50.52], [1.89, 6.19, 50.46], [-0.46, 5.33, 49.78], [3.35, 7.93, 49.53], [4.07, 5.61, 49.52], [2.81, 6.49, 49.22], [1.87, 3.57, 48.89], [2.29, 6.32, 47.88], [1.37, 3.44, 47.53], [0.83, 2.02, 47.15], [0.12, 4.33, 47.23], [-4.82, 11.54, 47.03], [2.31, 3.8, 46.34], [-0.27, 5.46, 46.21], [-5.75, 11.28, 45.97], [-0.25, 0.31, 45.84], [0.66, 5.72, 45.14], [2.67, 7.82, 44.94], [3.38, 5.51, 45.03], [3.92, 6.93, 44.65], [-0.3, 2.85, 44.34], [4.41, 7.05, 43.29], [0.19, 2.98, 42.97], [1.44, 2.09, 42.68], [0.72, 4.4, 42.6], [-6.06, 11.15, 42.48], [-0.76, 2.61, 41.78], [0.36, 5.61, 41.65], [-5.12, 11.42, 41.41], [1.8, 6.1, 41.29], [-0.58, 5.34, 40.59], [3.28, 7.88, 40.47], [4.0, 5.57, 40.39], [2.75, 6.46, 40.1], [1.85, 3.58, 39.77], [2.25, 6.33, 38.73], [1.32, 3.4, 38.44], [0.76, 1.97, 38.11], [0.05, 4.28, 38.14], [-4.91, 11.54, 37.84], [2.22, 3.72, 37.18], [-0.4, 5.42, 37.16], [-5.88, 11.28, 36.82], [4.72, 7.26, 36.8], [0.39, 5.68, 35.98], [2.63, 7.9, 35.65], [3.21, 5.53, 35.9], [3.87, 6.92, 35.52], [4.52, 6.95, 34.23]], "relaxed_positions_A": [[-5.2, 7.5, 7.91], [-2.98, 7.97, 7.09], [-6.4, 10.38, 9.91], [-2.2, 6.98, 9.2], [-7.03, 7.69, 9.49], [-4.03, 11.44, 9.03], [-3.38, 7.93, 11.29], [-3.44, 10.53, 11.36], [-5.72, 6.96, 11.57], [1.24, 4.43, 11.71], [-2.19, 6.98, 13.67], [2.56, 3.49, 13.67], [-4.48, 11.12, 13.67], [-6.83, 7.92, 13.67], [1.28, 4.43, 15.65], [-5.85, 6.98, 15.83], [-3.29, 10.46, 15.83], [-3.47, 7.92, 16.01], [2.56, 3.49, 17.99], [-2.19, 6.98, 17.99], [-7.04, 7.64, 17.99], [-4.27, 11.41, 17.99], [-3.47, 7.92, 19.98], [-3.29, 10.46, 20.16], [-5.85, 6.98, 20.16], [1.28, 4.43, 20.33], [-2.19, 6.98, 22.32], [2.56, 3.49, 22.32], [-4.48, 11.12, 22.32], [-6.83, 7.92, 22.32], [1.28, 4.43, 24.31], [-5.85, 6.98, 24.49], [-3.29, 10.46, 24.49], [-3.47, 7.92, 24.66], [2.56, 3.49, 26.65], [-2.19, 6.98, 26.65], [-7.04, 7.64, 26.65], [-4.27, 11.41, 26.65], [-3.51, 7.93, 28.62], [-3.27, 10.48, 28.82], [-5.96, 7.03, 28.93], [1.33, 4.45, 28.99], [-9.07, 6.87, 30.55], [2.51, 3.49, 31.05], [-4.48, 11.13, 30.98], [-6.64, 7.95, 31.23], [1.61, 4.45, 33.14], [-0.76, 4.24, 32.7], [2.11, 7.5, 7.91], [-0.79, 0.99, 7.09], [-4.21, 3.41, 9.91], [5.11, 6.98, 9.2], [0.28, 7.69, 9.49], [-1.84, 4.47, 9.03], [-1.19, 0.95, 11.29], [-1.25, 3.55, 11.36], [1.59, 6.96, 11.57], [-0.95, 11.4, 11.71], [5.12, 6.98, 13.67], [0.37, 10.46, 13.67], [-2.29, 4.15, 13.67], [0.48, 7.92, 13.67], [-0.91, 11.41, 15.65], [1.47, 6.98, 15.83], [-1.1, 3.49, 15.83], [-1.28, 0.94, 16.01], [-4.75, 3.49, 17.99], [5.12, 6.98, 17.99], [0.27, 7.64, 17.99], [-2.08, 4.43, 17.99], [3.84, 7.92, 19.98], [-1.1, 3.49, 20.16], [1.47, 6.98, 20.16], [-6.03, 4.43, 20.33], [5.12, 6.98, 22.32], [0.37, 10.46, 22.32], [-2.29, 4.15, 22.32], [0.48, 7.92, 22.32], [-6.03, 4.43, 24.31], [1.47, 6.98, 24.49], [-1.1, 3.49, 24.49], [3.84, 7.92, 24.66], [-4.75, 3.49, 26.65], [0.0, 0.0, 26.65], [0.27, 7.64, 26.65], [-2.08, 4.43, 26.65], [3.81, 7.89, 28.63], [-0.98, 3.44, 28.72], [1.33, 7.03, 28.94], [-6.03, 4.45, 28.94], [-1.7, 6.83, 30.42], [-4.8, 3.54, 30.97], [-2.29, 4.12, 30.81], [0.64, 7.99, 31.23], [-5.7, 4.56, 33.01], [-2.83, 10.61, 32.72], [-3.34, 12.24, 53.42], [-2.68, 12.28, 52.15], [-1.44, 11.3, 51.98], [-7.14, 6.7, 51.76], [-4.38, 6.52, 51.68], [-3.53, 11.96, 50.84], [-7.57, 7.93, 50.87], [-3.53, 6.81, 50.55], [-6.16, 8.52, 50.5], [-8.51, 7.66, 49.81], [-4.7, 10.26, 49.56], [-3.98, 7.95, 49.55], [-5.24, 8.82, 49.25], [-6.18, 5.9, 48.92], [-5.76, 8.65, 47.91], [-6.68, 5.77, 47.56], [-2.1, 11.33, 47.18], [-7.93, 6.67, 47.26], [-3.36, 6.9, 47.06], [-5.74, 6.13, 46.37], [-8.32, 7.79, 46.24], [-4.3, 6.63, 46.0], [-3.18, 9.62, 45.87], [-7.39, 8.06, 45.17], [-5.38, 10.16, 44.97], [-4.67, 7.84, 45.06], [-4.13, 9.26, 44.68], [-3.23, 12.16, 44.37], [-3.64, 9.38, 43.32], [-2.74, 12.29, 43.0], [-1.49, 11.4, 42.71], [-7.33, 6.73, 42.63], [-4.61, 6.51, 42.51], [-3.69, 11.92, 41.81], [-7.69, 7.94, 41.69], [-3.67, 6.77, 41.44], [-6.25, 8.43, 41.32], [-8.63, 7.68, 40.62], [-4.77, 10.22, 40.5], [-4.05, 7.9, 40.42], [-5.31, 8.79, 40.12], [-6.24, 5.92, 39.81], [-5.8, 8.66, 38.76], [-6.76, 5.75, 38.46], [-2.17, 11.28, 38.16], [-8.02, 6.62, 38.15], [-3.47, 6.92, 37.92], [-5.83, 6.06, 37.23], [-8.43, 7.76, 37.12], [-4.41, 6.64, 36.86], [-3.31, 9.58, 36.85], [-7.54, 8.03, 36.02], [-5.39, 10.24, 35.71], [-4.81, 7.85, 35.93], [-4.18, 9.25, 35.56], [-3.51, 9.3, 34.28], [-1.88, 7.59, 53.42], [-1.22, 7.63, 52.15], [0.02, 6.65, 51.98], [-0.56, 9.03, 51.76], [2.2, 8.85, 51.68], [-2.07, 7.31, 50.84], [-0.99, 10.26, 50.87], [-2.07, 2.16, 50.55], [-4.7, 3.87, 50.5], [-1.93, 9.99, 49.81], [-3.24, 5.61, 49.56], [-2.52, 3.3, 49.55], [-3.78, 4.17, 49.25], [0.4, 8.23, 48.92], [-4.3, 4.0, 47.91], [-0.1, 8.1, 47.56], [-0.64, 6.68, 47.18], [-1.35, 8.99, 47.26], [-1.9, 2.25, 47.06], [0.84, 8.46, 46.37], [-1.74, 10.12, 46.24], [2.28, 8.96, 46.0], [-1.72, 4.97, 45.87], [-0.8, 10.38, 45.17], [-3.92, 5.51, 44.97], [-3.21, 3.19, 45.06], [-2.67, 4.61, 44.68], [-1.77, 7.51, 44.37], [-2.18, 4.73, 43.32], [-1.28, 7.64, 43.0], [-0.03, 6.75, 42.71], [-0.75, 9.06, 42.63], [1.98, 8.83, 42.51], [-2.23, 7.27, 41.81], [-1.11, 10.26, 41.69], [-2.21, 2.12, 41.44], [-4.79, 3.78, 41.32], [-2.05, 10.0, 40.62], [-3.31, 5.56, 40.5], [-2.59, 3.25, 40.42], [-3.85, 4.14, 40.12], [0.4, 8.24, 39.79], [-4.35, 4.02, 38.76], [-0.14, 8.07, 38.45], [-0.7, 6.63, 38.16], [-1.42, 8.94, 38.18], [-2.01, 2.22, 37.87], [0.76, 8.37, 37.19], [-1.85, 10.09, 37.18], [2.18, 8.93, 36.8], [-1.87, 4.91, 36.91], [-0.97, 10.38, 36.07], [-3.96, 5.58, 35.78], [-3.34, 3.19, 35.9], [-2.73, 4.61, 35.6], [-2.02, 4.75, 34.35], [-0.42, 2.94, 53.42], [0.24, 2.98, 52.15], [-8.03, 8.97, 51.98], [0.9, 4.38, 51.76], [-5.84, 11.17, 51.68], [-0.61, 2.66, 50.84], [0.47, 5.61, 50.87], [-4.99, 11.46, 50.55], [1.88, 6.2, 50.5], [-0.47, 5.34, 49.81], [3.34, 7.94, 49.56], [4.07, 5.62, 49.55], [2.8, 6.5, 49.25], [1.86, 3.58, 48.92], [2.28, 6.33, 47.91], [1.36, 3.45, 47.56], [0.82, 2.03, 47.18], [0.11, 4.34, 47.26], [-4.82, 11.55, 47.06], [2.3, 3.81, 46.37], [-0.28, 5.47, 46.24], [-5.76, 11.28, 46.0], [-0.26, 0.32, 45.87], [0.66, 5.73, 45.17], [2.67, 7.83, 44.97], [3.38, 5.52, 45.06], [3.91, 6.94, 44.68], [-0.31, 2.86, 44.37], [4.4, 7.06, 43.32], [0.18, 2.98, 43.0], [1.43, 2.09, 42.71], [0.71, 4.41, 42.63], [-6.07, 11.16, 42.51], [-0.77, 2.62, 41.81], [0.35, 5.61, 41.69], [-5.13, 11.42, 41.44], [1.79, 6.11, 41.32], [-0.59, 5.35, 40.62], [3.27, 7.89, 40.5], [3.99, 5.58, 40.42], [2.74, 6.47, 40.12], [1.85, 3.58, 39.78], [2.24, 6.33, 38.76], [1.32, 3.42, 38.44], [0.77, 1.98, 38.12], [0.05, 4.3, 38.16], [-4.92, 11.54, 37.89], [2.23, 3.72, 37.19], [-0.41, 5.43, 37.17], [-5.86, 11.29, 36.82], [4.73, 7.28, 36.81], [0.43, 5.73, 36.03], [2.62, 7.9, 35.69], [3.23, 5.54, 35.94], [3.87, 6.93, 35.51], [4.53, 6.98, 34.23]], "largest_force_eV_per_A": 0.072}, "notes_on_the_results": {"warnings": ["Cu₂CdSiTe₄'s bare levels, and so the dipole, are those of its partly filled plane, and may be far from a real surface's. So may the line-up, where the crystals hardly bond."]}, "run_times": ["structure search with the learned potential PET-MAD and D3 (264 atoms): 954 s on 16 vCPUs (AMD EPYC).", "r²SCAN+rVV10 potentials and edges of a bulk crystal in our DFT code, 2 runs (8 to 28 atoms): 7 to 8 s each on 16 vCPUs (AMD EPYC).", "HSE06 band edges of a bulk crystal in our DFT code (8 atoms): 15 s on 16 vCPUs (AMD EPYC).", "HSE06 band edges of a bulk crystal in our DFT code (28 atoms): 6 s on 60 vCPUs (AMD EPYC).", "r²SCAN+rVV10 relaxation of a slab in our DFT code, 3 runs (96 to 264 atoms): 112 to 1,399 s each on 16 vCPUs (AMD EPYC, Intel Xeon).", "r²SCAN+rVV10 single point of a slab in our DFT code, 3 runs (96 to 264 atoms): 81 to 706 s each on 16 vCPUs (AMD EPYC)."]}